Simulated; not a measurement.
{"material": "Fm-3m SrCl₂(110) on Fm-3m K₂PtCl₆(110)", "family": "junctions of semiconductors and insulators", "design": {"substrate": "K2PtCl6", "film": "SrCl2", "fit": 1}, "method": "One abrupt interface between two stoichiometric slabs in vacuum, at 0 K, with the film strained to the substrate. Indices are on the axes of each space group's standard setting. Each crystal was relaxed beforehand in r²SCAN+rVV10 in VASP. The learned potential PET-MAD ranked its faces and endings, and with D3 chose the arrangement, and but for magnetic metals and some other magnets set the film's thinning and inner displacements and each slab's far face, which DFT holds as they are. r²SCAN+rVV10 in our DFT code (PAW, 480 eV, dipole correction) relaxed up to 6 Å on each side of the interface, and the same atoms of each slab alone, for up to three pairs of endings. The values are those of the pair with the highest work of separation less the cost of its two cuts, which is the potential's less what the bare slabs gain in DFT. Band edges are those of the unstrained bulk crystals in HSE06, plus any spin–orbit shift from r²SCAN in VASP, lined up by the atoms' potentials in each slab's middle, and followed to the interface along any field there.", "check_against_measurements": {"summary": "The valence offsets were compared with published measurements on 103 pairs, whatever face was measured, and the conduction offsets on 40, many of them derived from measured gaps. They were 0.91 and 0.93 eV off (root mean square). Half of the valence offsets were within 0.38 eV, but 19 missed by over 1 eV, and the worst by 3.9 eV. Sorted afterwards, those with a face that is said to be made neutral by a partly filled plane, or with a warning of a field, did no better than predicting no change, and those with a gap of over 6 eV were about 1.2 eV off. The work and the dipole are unchecked. About a fifth of the library was added after this comparison: most of its magnets, ordered alloys and semimetals, every crystal of over 24 atoms, and those with Pr, Nd or a noble gas.", "properties": {"valence offset": {"bar": "missed, with a mean error in a change of 0.92 eV, against a bar of 0.35 and 1.76 for predicting no change", "least_change_taken_as_resolved": "0.95 eV"}, "conduction offset": {"bar": "missed, with a mean error in a change of 0.70 eV, against a bar of 0.35 and 1.42 for predicting no change", "least_change_taken_as_resolved": "0.95 eV"}}}, "known_limit": "Our DFT code often warns that a k-mesh, which is shifted off Γ, lacks the crystal's symmetry. For 107 bulk crystals with that warning, the HSE06 gaps were within 0.1 eV of VASP's. Its effect on the slabs is untested.", "warnings": ["Nothing tests how far the two crystals would react in time, or whether this interface could be grown. Other faces, endings or oxygen contents can give very different values."], "caution": "Some of these results are doubtful; see the notes after them.", "substrate": {"formula": "K2PtCl6", "space_group": "Fm-3m", "lattice_lengths_A": [9.662, 9.662, 9.662], "face": "(110)", "cells_in_the_ending": 1, "outer_planes_before_relaxing": "Cl₂, K₂PtCl₂ at 1.6 Å (the cut goes through a plane of Cl₄, and leaves it partly filled, with Cl₂)", "on_the_relaxed_bare_face": "each element's outermost atom lies at a depth of 0.0 Å for Cl, 1.6 Å for Pt and 1.8 Å for K", "hse06_gap_eV": 2.92, "r2scan_rvv10_gap_without_spin_orbit_coupling_eV": 1.95, "spin_orbit_coupling_included": true, "bare_ionisation_energy_eV": 8.01, "bare_electron_affinity_eV": 5.09}, "film": {"formula": "SrCl2", "space_group": "Fm-3m", "lattice_lengths_A": [6.962, 6.962, 6.962], "face": "(110)", "cells_in_the_ending": 1, "outer_planes_before_relaxing": "SrCl₂, SrCl₂ at 2.5 Å", "on_the_relaxed_bare_face": "each element's outermost atom lies at a depth of 0.0 Å for Cl and 0.3 Å for Sr", "note": "The lattice lengths are the unstrained crystal's, and the bare levels the strained film's.", "hse06_gap_eV": 6.65, "r2scan_rvv10_gap_without_spin_orbit_coupling_eV": 5.85, "spin_orbit_coupling_included": true, "bare_ionisation_energy_eV": 7.29, "bare_electron_affinity_eV": 0.64}, "fit": "2 cells of SrCl₂(110) on 1 of K₂PtCl₆(110), with [001] along [1-10], in 66.0 Å² and 102 atoms; the film is strained by −1.9% and −1.9% in the plane and +2.0% along its normal", "values": {"valence_offset_eV": 0.97, "conduction_offset_eV": 4.69, "work_of_separation_J_per_m2": 0.25, "shortest_distance_across_A": 3.08, "interface_dipole_eV": 0.24, "alignment": "staggered (type II), with the lower conduction edge in K₂PtCl₆ and the higher valence edge in SrCl₂"}, "standard_errors": {}, "definitions": {"valence_offset_eV": "The film's valence edge less the substrate's.", "conduction_offset_eV": "The film's conduction edge less the substrate's.", "work_of_separation_J_per_m2": "The energy to part the interface into two relaxed slabs, with the film still strained.", "shortest_distance_across_A": "The shortest distance between an atom of the substrate and one of the film.", "interface_dipole_eV": "How far joining raises the film's levels against the substrate's, from where a common vacuum level puts them."}, "search": ["the learned potential PET-MAD, with D3's dispersion, relaxed 32 placings, and has a work of separation of 0.33 J/m² for this one", "K₂PtCl₆ ends, before relaxing and in one cell of its face, in Cl₂, K₂PtCl₂ at 1.6 Å (the cut goes through a plane of Cl₄, and leaves it partly filled, with Cl₂)", "SrCl₂ ends, before relaxing and in one cell of its face, in SrCl₂, SrCl₂ at 2.5 Å"], "other_endings": [], "bonding": "shortest distance across 3.08 Å (Sr–Cl, the film's atom first); contacts within 1.17 times their covalent radii and 0.7 Å of both atoms' shortest: Sr–Cl 3.0 per nm² at 3.08–3.09 Å", "structure": {"cell_A": [[6.832, 0.0, 0.0], [0.0, 9.662, 0.0], [0.0, 0.0, 53.76]], "symbols": "Cl Cl K K Pt Cl Cl Cl Cl Cl Cl K K Pt Cl Cl Cl Cl Cl Cl K K Pt Cl Cl Cl Cl Cl Cl K K Pt Cl Cl Cl Cl Cl Cl K K Pt Cl Cl Cl Cl Cl Cl K K Pt Cl Cl Cl Cl Sr Cl Cl Sr Cl Cl Sr Cl Cl Sr Cl Cl Sr Cl Cl Sr Cl Cl Sr Cl Cl Sr Cl Cl Sr Cl Cl Sr Cl Cl Sr Cl Cl Sr Cl Cl Sr Cl Cl Sr Cl Cl Sr Cl Cl Sr Cl Cl", "substrate_atoms": 54, "positions_from_the_learned_potential_A": [[1.74, 4.82, 6.72], [5.09, 4.83, 6.71], [0.0, 7.04, 8.49], [6.83, 2.62, 8.49], [3.42, 4.83, 8.32], [3.42, 2.5, 8.34], [3.41, 7.17, 8.33], [5.05, 4.84, 10.0], [1.79, 4.83, 10.01], [5.2, 9.66, 10.05], [1.63, 0.0, 10.04], [3.41, 2.42, 11.74], [3.42, 7.24, 11.74], [0.0, 0.0, 11.71], [0.0, 7.34, 11.74], [6.83, 2.33, 11.74], [1.65, 9.66, 13.37], [5.19, 9.66, 13.37], [1.77, 4.83, 13.49], [5.06, 4.83, 13.49], [0.0, 7.25, 15.14], [6.83, 2.42, 15.14], [3.42, 4.83, 15.14], [3.42, 2.5, 15.14], [3.42, 7.16, 15.14], [5.06, 4.83, 16.78], [1.77, 4.83, 16.78], [5.19, 9.66, 16.91], [1.65, 9.66, 16.91], [3.42, 2.42, 18.55], [3.42, 7.25, 18.55], [0.0, 0.0, 18.55], [0.0, 7.33, 18.55], [0.0, 2.33, 18.55], [1.65, 0.0, 20.2], [5.19, 0.0, 20.2], [1.77, 4.83, 20.32], [5.06, 4.83, 20.32], [6.83, 7.24, 21.89], [0.0, 2.41, 21.89], [3.42, 4.84, 21.98], [3.41, 2.5, 21.96], [3.42, 7.16, 21.96], [5.05, 4.83, 23.66], [1.78, 4.84, 23.66], [5.2, 9.66, 23.66], [1.64, 9.65, 23.67], [3.41, 2.31, 25.21], [3.41, 7.36, 25.23], [0.0, 0.0, 25.32], [6.82, 7.32, 25.34], [0.01, 2.34, 25.31], [1.7, 0.0, 26.92], [5.12, 0.02, 26.91], [3.4, 2.43, 46.72], [5.09, 0.01, 47.04], [1.71, 0.01, 47.05], [6.81, 0.01, 44.57], [1.69, 2.43, 44.42], [5.1, 2.42, 44.41], [3.4, 2.43, 41.95], [5.12, 0.01, 41.95], [1.67, 0.01, 41.95], [6.81, 0.01, 39.44], [1.71, 2.43, 39.44], [5.08, 2.43, 39.44], [3.4, 2.43, 36.93], [5.12, 0.01, 36.93], [1.67, 0.01, 36.93], [6.81, 0.01, 34.42], [1.71, 2.43, 34.41], [5.08, 2.43, 34.42], [3.4, 2.42, 31.76], [5.13, 0.01, 31.9], [1.67, 0.01, 31.9], [6.81, 0.01, 29.44], [1.68, 2.52, 29.36], [5.1, 2.52, 29.35], [3.4, 7.26, 46.72], [5.09, 4.84, 47.04], [1.71, 4.84, 47.05], [6.81, 4.84, 44.57], [1.69, 7.26, 44.42], [5.1, 7.26, 44.41], [3.4, 7.26, 41.95], [5.12, 4.84, 41.95], [1.67, 4.84, 41.95], [6.81, 4.84, 39.44], [1.71, 7.26, 39.44], [5.08, 7.26, 39.44], [3.4, 7.26, 36.93], [5.12, 4.84, 36.93], [1.67, 4.84, 36.93], [6.81, 4.84, 34.42], [1.71, 7.26, 34.41], [5.08, 7.26, 34.42], [3.4, 7.27, 31.76], [5.1, 4.84, 32.0], [1.69, 4.84, 32.0], [6.81, 4.84, 29.66], [1.68, 7.17, 29.36], [5.1, 7.16, 29.35]], "relaxed_positions_A": [[1.74, 4.82, 6.72], [5.09, 4.83, 6.71], [0.0, 7.04, 8.49], [6.83, 2.62, 8.49], [3.42, 4.83, 8.32], [3.42, 2.5, 8.34], [3.41, 7.17, 8.33], [5.05, 4.84, 10.0], [1.79, 4.83, 10.01], [5.2, 9.66, 10.05], [1.63, 0.0, 10.04], [3.41, 2.42, 11.74], [3.42, 7.24, 11.74], [0.0, 0.0, 11.71], [0.0, 7.34, 11.74], [6.83, 2.33, 11.74], [1.65, 9.66, 13.37], [5.19, 9.66, 13.37], [1.77, 4.83, 13.49], [5.06, 4.83, 13.49], [0.0, 7.25, 15.14], [6.83, 2.42, 15.14], [3.42, 4.83, 15.14], [3.42, 2.5, 15.14], [3.42, 7.16, 15.14], [5.06, 4.83, 16.78], [1.77, 4.83, 16.78], [5.19, 9.66, 16.91], [1.65, 9.66, 16.91], [3.42, 2.42, 18.55], [3.42, 7.25, 18.55], [0.0, 0.0, 18.55], [0.0, 7.33, 18.55], [0.0, 2.33, 18.55], [1.65, 0.0, 20.2], [5.19, 0.0, 20.2], [1.77, 4.83, 20.32], [5.06, 4.83, 20.32], [6.83, 7.24, 21.95], [0.0, 2.42, 21.95], [3.42, 4.83, 21.98], [3.42, 2.51, 21.97], [3.42, 7.16, 21.97], [5.05, 4.83, 23.64], [1.78, 4.84, 23.64], [5.18, 9.66, 23.65], [1.65, 9.66, 23.65], [3.41, 2.29, 25.36], [3.42, 7.38, 25.38], [0.0, 0.0, 25.28], [6.83, 7.33, 25.29], [0.0, 2.34, 25.27], [1.68, 0.01, 26.89], [5.15, 0.01, 26.88], [3.4, 2.43, 46.69], [5.09, 0.01, 47.01], [1.71, 0.01, 47.01], [6.81, 0.01, 44.53], [1.69, 2.43, 44.38], [5.1, 2.42, 44.38], [3.4, 2.43, 41.91], [5.12, 0.01, 41.91], [1.67, 0.01, 41.91], [6.81, 0.01, 39.4], [1.71, 2.43, 39.4], [5.08, 2.43, 39.4], [3.4, 2.43, 36.89], [5.12, 0.01, 36.89], [1.67, 0.01, 36.89], [6.81, 0.01, 34.38], [1.71, 2.43, 34.38], [5.08, 2.43, 34.38], [3.4, 2.42, 31.77], [5.12, 0.01, 31.86], [1.68, 0.01, 31.86], [6.81, 0.01, 29.47], [1.69, 2.51, 29.3], [5.1, 2.51, 29.29], [3.4, 7.26, 46.69], [5.09, 4.84, 47.01], [1.71, 4.84, 47.01], [6.81, 4.84, 44.53], [1.69, 7.26, 44.38], [5.1, 7.26, 44.38], [3.4, 7.26, 41.91], [5.12, 4.84, 41.91], [1.67, 4.84, 41.91], [6.81, 4.84, 39.4], [1.71, 7.26, 39.4], [5.08, 7.26, 39.4], [3.4, 7.26, 36.89], [5.12, 4.84, 36.89], [1.67, 4.84, 36.89], [6.81, 4.84, 34.38], [1.71, 7.26, 34.38], [5.08, 7.26, 34.38], [3.4, 7.26, 31.77], [5.09, 4.84, 31.96], [1.7, 4.84, 31.96], [6.81, 4.84, 29.66], [1.69, 7.17, 29.3], [5.1, 7.17, 29.29]], "largest_force_eV_per_A": 0.064}, "notes_on_the_results": {"warnings": ["K₂PtCl₆'s bare levels, and so the dipole, are those of its partly filled plane, and may be far from a real surface's. So may the line-up, where the crystals hardly bond."]}, "run_times": ["structure search with the learned potential PET-MAD and D3 (102 atoms): 345 s on 16 vCPUs (AMD EPYC).", "r²SCAN+rVV10 potentials and edges of a bulk crystal in our DFT code, 2 runs (3 to 9 atoms): 4 to 11 s each on 16 vCPUs (AMD EPYC).", "HSE06 band edges of a bulk crystal in our DFT code, 2 runs (3 to 9 atoms): 5 to 14 s each on 16 vCPUs (AMD EPYC).", "r²SCAN+rVV10 relaxation of a slab in our DFT code, 3 runs (48 to 102 atoms): 38 to 229 s each on 16 vCPUs (Intel Xeon).", "r²SCAN+rVV10 single point of a slab in our DFT code, 3 runs (48 to 102 atoms): 39 to 127 s each on 16 vCPUs (Intel Xeon)."]}